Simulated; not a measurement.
{"formula": "La6AgAl5", "space_group": "Cmmm", "property": "plasma frequency and Fermi velocity", "method": {"name": "r²SCAN", "program": "The DFT code and BoltzTraP2 26.3.1", "known_error": "In our tests on 28 metals, its plasma frequencies missed the measured ones by 13% in the median and were mostly too high, most of all in the magnets Fe and FeSn, at 1.7 and 2.6 times the measured."}, "notes": ["BoltzTraP2 interpolated the bands from 1881 irreducible k-points. The sums over the Fermi surface are at 300 K, without spin–orbit coupling. The plasma frequency is Drude's, unscreened. All electrons are taken to have one mean free path λ, which isn't calculated. Correlations that make electrons heavier are left out."], "values": {"plasma_frequency_eV": 2.3, "rms_fermi_velocity_1e5_m_per_s": 2.62, "resistivity_times_mean_free_path_1e-16_ohm_m2": 28.5, "lowest_plasma_frequency_eV": 2.24, "highest_plasma_frequency_eV": 2.38, "resistivity_times_mean_free_path_along_best_axis_1e-16_ohm_m2": 26.8, "resistivity_times_mean_free_path_along_worst_axis_1e-16_ohm_m2": 30.1}, "structure": {"cell": {"a": 5.392, "b": 16.193, "c": 7.687}, "sites": [["La", "4k", 0, 0, 0.2494], ["La", "8n", 0, 0.3341, 0.2511], ["Ag", "2b", 0.5, 0, 0], ["Al", "2c", 0.5, 0, 0.5], ["Al", "4i", 0, 0.1665, 0], ["Al", "4j", 0, 0.1663, 0.5]], "relaxed_in": "r²SCAN", "starting_structure": "a guess, made by putting other elements into a known structure and scaling its cell"}, "ground_state": {"method": "r²SCAN", "program": "dft", "energy_above_hull_meV_per_atom": 87, "magnetic_order": "none"}, "notes_on_the_results": {"notes": ["The plasma frequency is 2.38 eV along c, 2.30 along b and 2.24 along a, with a root mean square of 2.30. On their own k-mesh, these sums have 0.83 states per eV and atom at the Fermi level.", "The resistivity times λ is 26.8 × 10⁻¹⁶ Ω m² along a, 28.6 along c and 30.1 along b, with a harmonic mean of 28.5."]}, "run_times": {"this_property": ["r²SCAN single point with band energies, 10 runs (12 atoms, 144 k-points): from 11 s (bands at 50 k-points) to 41 s (bands at 940 k-points) on 16 vCPUs (AMD EPYC), summing to 4.4 min.", "BoltzTraP2, band interpolation and Boltzmann transport, 5 runs (12 atoms, 7 bands): from 2 s (50 irreducible k-points) to 23 s (1,881 irreducible k-points) on 4 vCPUs (AMD EPYC), summing to 37 s.", "Together these used 73 vCPU-minutes."]}}